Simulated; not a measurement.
{"series": "Local modes of O_N–H_i(0) across hosts", "what_changes": "the host", "about": "These values are gathered from the members' own records, and the series may have further members that aren't given here. A pair of members is compared in the methods that have both. The methods disagree on it if two put it in opposite orders, each by more than any stated margin, and it's otherwise too close to tell if one is within that margin. Signs are counted likewise. A percentage is null where the mean size is within the margin. Agreement between methods doesn't show that they're right.", "quantities": [{"quantity": "the harmonic wavenumber of the highest local vibrational mode of the defect's light atoms and their neighbours, in cm⁻¹", "methods_and_checks": ["Plane-wave PAW DFT in VASP, by finite displacements, in cells of 64 to 224 sites. Each method relaxes the defect itself, on one fixed lattice. A mode counts as local only outside the host's phonon bands, so a defect with none may still vibrate faster than one whose mode lies in a gap between them. Another method's value is for the mode that is highest in r²SCAN, though it may not be that method's own highest. It's r²SCAN's value times their ratio, which may be from a smaller cell or fewer k-points. A small v is a vacancy. For modes of H, r²SCAN passed a check against 43 measured lines, mostly stretches, in Si, Ge, III–V and II–VI compounds and oxides. Taking the anharmonic fundamental where one is given, it was 3.3% off on average and 12% at worst, and its changes between defects in one host were 15% off, with the right sign in all 61 that were over 3%. Ten of those stretches have only a harmonic value, which was 5% too high on average. With the same anharmonic shifts, HSE06 was about 4% off (mostly too high), PBEsol 6% (mostly too low) and RPBE 3%."], "members": [{"member": "bulk hexagonal BN", "note": "In r²SCAN it lies 72% above the host's phonon bands. The light atom with the largest share is H (93%), which is nearest to B at 1.19 Å.", "r²SCAN": 2649.0, "HSE06": 2676.0, "PBEsol": 2535.0, "RPBE": 2622.0}, {"member": "cubic BN", "note": "In r²SCAN it lies 135% above the host's phonon bands. The light atom with the largest share is H (94%), which is nearest to B at 1.12 Å.", "r²SCAN": 3079.0, "HSE06": 3113.0, "PBEsol": 2925.0, "RPBE": 2981.0}, {"member": "orthorhombic Si₂N₂O", "note": "In r²SCAN it lies 95% above the host's phonon bands. The light atom with the largest share is H (97%), which is nearest to Si at 1.46 Å.", "r²SCAN": 2362.0, "HSE06": 2372.0, "PBEsol": 2274.0, "RPBE": 2360.0}, {"member": "wurtzite AlN", "note": "In r²SCAN it lies 117% above the host's phonon bands. The light atom with the largest share is H (98%), which is nearest to Al at 1.69 Å and Al at 1.69 Å.", "r²SCAN": 1948.0, "HSE06": 1927.0, "PBEsol": 1868.0, "RPBE": 1891.0}, {"member": "wurtzite GaN", "note": "In r²SCAN it lies 143% above the host's phonon bands. The light atom with the largest share is H (98%), which is nearest to Ga at 1.70 Å and Ga at 1.70 Å.", "r²SCAN": 1801.0, "HSE06": 1791.0, "PBEsol": 1718.0, "RPBE": 1721.0}], "agreement": {"margin": 10.0, "all methods": {"on_each_member's_sign": {"agree": 5, "disagree": 0}, "on_each_pair's_order": {"agree": 10, "disagree": 0}}, "HSE06 against r²SCAN": {"on_each_member's_sign": {"agree": 5, "disagree": 0}, "on_each_pair's_order": {"agree": 10, "disagree": 0}, "mean_difference": 8.0, "mean_absolute_difference_as_percent_of_the_mean_size": 0.9, "mean_absolute_difference_in_changes_between_members_as_percent_of_their_mean_size": 4.5}, "PBEsol against r²SCAN": {"on_each_member's_sign": {"agree": 5, "disagree": 0}, "on_each_pair's_order": {"agree": 10, "disagree": 0}, "mean_difference": -104.0, "mean_absolute_difference_as_percent_of_the_mean_size": 4.4, "mean_absolute_difference_in_changes_between_members_as_percent_of_their_mean_size": 5.5}, "RPBE against r²SCAN": {"on_each_member's_sign": {"agree": 5, "disagree": 0}, "on_each_pair's_order": {"agree": 10, "disagree": 0}, "mean_difference": -52.8, "mean_absolute_difference_as_percent_of_the_mean_size": 2.2, "mean_absolute_difference_in_changes_between_members_as_percent_of_their_mean_size": 7.5}}}]}